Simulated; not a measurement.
{"formula": "Ca3CrN4", "space_group": "Pmn2_1", "property": "Bader charges", "method": {"name": "r²SCAN, with Bader's analysis of the density", "program": "our DFT code", "known_error": "In our tests on over 100 crystals, our DFT code's and VASP's mean charges of an element differed by 0.01 e in the median, and by about 0.3 e at most, in perchlorates, where our DFT code's match a calculation with all the electrons."}, "notes": ["Sites are numbered by element in the order of the structure's list, and are given only where an element's atoms differ by 0.05 e or more.", "A Bader charge is not an oxidation state: in a salt it's usually smaller, and in an alloy it also counts how the atoms share the space.", "Our own script averages the atoms' charges, and gives any maximum of the density on a bond between two like atoms of a non-metal or metalloid to those atoms.", "The remaining notes are on the crystal's structure and ground state.", "The gap in r²SCAN is typically 20 to 30% too narrow, by our tests."], "structure": {"cell": {"a": 7.447, "b": 6.472, "c": 5.135}, "sites": [["Ca", "2a", 0, 0.141, 0], ["Ca", "4b", 0.2423, 0.3265, 0.4999], ["Cr", "2a", 0, 0.8202, 0.4475], ["N", "2a", 0, 0.0871, 0.5213], ["N", "2a", 0, 0.8135, 0.1182], ["N", "4b", 0.2023, 0.6924, 0.5313]], "relaxed_in": "r²SCAN", "starting_structure": "a guess, made by putting other elements into a known structure and scaling its cell"}, "values": {"mean_charges_e": {"Ca": 1.47, "Cr": 1.82, "N": -1.56}, "charges_of_unlike_sites_e": {"N1": -1.59, "N2": -1.43, "N3": -1.6}, "mean_basin_volumes_Å3": {"Ca": 13.4, "Cr": 8.0, "N": 18.9}}, "ground_state": {"method": "r²SCAN", "program": "our DFT code", "energy_above_hull_meV_per_atom": 110, "magnetic_order": "none"}, "notes_on_the_results": {"notes": ["The remaining notes are on the crystal's structure and ground state.", "The crystal lies 110 meV per atom above another structure of this formula, one built by analogy with a form of Sr₃CrN₄, in space group Pbca."]}, "run_times": {"this_property": ["Our DFT code, r²SCAN single point with Bader charges (16 atoms, 160 k-points): 60 s on 4 vCPUs (Intel Xeon)."]}}